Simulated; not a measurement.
{"material": "One layer of HfS₂ on one polar layer of α-In₂Se₃-type Ga₂S₃, in both of its polarities", "series": ["One layer of a semiconductor on one of α-In₂Se₃-type Ga₂S₃: the semiconductor, and with it the polar layer's strain changes", "One layer of HfS₂ on one polar layer: the polar layer, and with it that layer's strain changes"], "method": "Plane-wave PAW DFT in VASP, with static nuclei and a dipole correction, for a free-standing stack. It's relaxed in r²SCAN+rVV10 at 480 eV and 12×12 k-points, and again in each of rev-vdW-DF2 and optB86b-vdW, on that method's own lattice. The cell has 1×1 of the semiconductor, on its own lattice, over 1×1 of the polar layer, which is strained to fit it. Their lattices are 0° apart. HSE06-D3(BJ) gives single points on the r²SCAN+rVV10 structures, at 350 eV and 9×9 k-points. Levels are generalised Kohn–Sham ones, on the mesh and the lines of symmetry, or for HSE06 on its mesh and at the main method's edges and valleys. Spin–orbit coupling is left out unless it's named, and starts with spin were tried in r²SCAN+rVV10. Each layer's type of structure is assumed, and it may never have been made in that form. In each polarity, every registry in which the layers share a threefold axis was roughly relaxed in rev-vdW-DF2, with the semiconductor as it is and turned by 60°, and all methods take the lowest. No lower symmetry was tried. Where the gap is small in rev-vdW-DF2, rev-vdW-DF2 with spin–orbit coupling and optB86b-vdW, the levels, the step and any moved electrons are from a single point with a smearing of 0.01 eV, in place of 0.05. The FFT grids are set by hand, so that compared runs share them, and VASP warns wherever one is under its accurate size.", "definitions": "The binding energy is against the layers alone on the same lattice, per area of one interface, and a spacing is between the facing planes of atoms. The potential's step is the electrostatic potential in the vacuum above less that below, and so is positive where the dipole points up. An electron's vacuum level is that much higher below than above. The polarisation is the dipole per area, which is ε₀ times the step. The moved electrons are those that cross the middle of a gap as the layers are put together. A layer's edge is its highest filled or lowest empty state that lies mostly on its atoms, and is null if under 70% of that state does, if it may be a nearly free state, if the filled and empty bands cross, or if none was among the calculated bands.", "known_errors": ["These junctions weren't checked against measurements. The polar layer's strain moves its band edges, and a real junction would have a moiré in its place.", "These methods' gaps, HSE06's included, are usually under a free layer's quasiparticle gap, so they can close the gap, and move charge across it, where a real junction wouldn't."], "layers_from_the_bottom": [{"layer": "α-In₂Se₃-type Ga₂S₃", "structure": "of α-In₂Se₃'s type", "r²SCAN+rVV10": {"own_lattice_constant_A": 3.593, "strain_percent": 0.96, "size_of_its_own_step_V": 1.568}}, {"layer": "HfS₂", "structure": "octahedral (T)", "r²SCAN+rVV10": {"own_lattice_constant_A": 3.627, "strain_percent": 0.0, "size_of_its_own_step_V": 0.0}}], "polarities": {"its dipole towards the semiconductor, which lies on its fourfold side": {"binding_energy_meV_per_A2": {"r²SCAN+rVV10": 16.61}, "spacing_A": {"r²SCAN+rVV10": 3.08, "rev-vdW-DF2": 3.01, "optB86b-vdW": 3.01}, "potential's_step_V": {"r²SCAN+rVV10": 1.536, "rev-vdW-DF2": 1.368, "optB86b-vdW": 1.383, "HSE06-D3(BJ)": 1.63}, "electrons_moved_up_to_the_semiconductor_1e12_per_cm2": {"r²SCAN+rVV10": [0.64]}, "gap_eV": {"r²SCAN+rVV10": 0.553, "HSE06": 0.991}, "valence_and_conduction_edges_against_the_vacuum_above_eV": {"r²SCAN+rVV10": [-5.682, -5.129], "HSE06": [-5.935, -4.944]}, "their_places": {"r²SCAN+rVV10": ["0.31 of the way from Γ to M, with 100% and 0% on the layers from the bottom", "M, with 1% and 99% on the layers from the bottom"], "rev-vdW-DF2 with spin–orbit coupling": ["0.31 of the way from Γ to M, with 100% and 0% on the layers from the bottom", "M, with 1% and 99% on the layers from the bottom"], "HSE06": ["0.31 of the way from Γ to M, with 100% and 0% on the layers from the bottom", "M, with 1% and 99% on the layers from the bottom"]}, "alignment": {"r²SCAN+rVV10": "staggered, with the valence edge on the polar layer and the conduction edge on the semiconductor", "rev-vdW-DF2": "staggered, with the valence edge on the polar layer and the conduction edge on the semiconductor", "rev-vdW-DF2 with spin–orbit coupling": "staggered, with the valence edge on the polar layer and the conduction edge on the semiconductor", "optB86b-vdW": "staggered, with the valence edge on the polar layer and the conduction edge on the semiconductor", "HSE06": "staggered, with the valence edge on the polar layer and the conduction edge on the semiconductor"}, "semiconductor's_valence_and_conduction_edges_over_the_polar_layer's_eV": {"r²SCAN+rVV10": [-1.054, null], "rev-vdW-DF2": [-0.938, null], "rev-vdW-DF2 with spin–orbit coupling": [-0.864, null], "optB86b-vdW": [-0.942, -1.572], "HSE06": [-1.092, -1.8]}, "semiconductor's_edges_against_the_vacuum_below_the_polar_layer_eV": {"r²SCAN+rVV10": [-8.272, -6.666], "rev-vdW-DF2": [-7.898, -6.728], "rev-vdW-DF2 with spin–orbit coupling": [-7.823, -6.731], "optB86b-vdW": [-7.874, -6.704], "HSE06": [-8.657, -6.574]}}, "its dipole away from the semiconductor, which lies on its sixfold side": {"binding_energy_meV_per_A2": {"r²SCAN+rVV10": 17.11}, "spacing_A": {"r²SCAN+rVV10": 3.05, "rev-vdW-DF2": 2.97, "optB86b-vdW": 2.98}, "potential's_step_V": {"r²SCAN+rVV10": -1.544, "rev-vdW-DF2": -1.377, "optB86b-vdW": -1.396, "HSE06-D3(BJ)": -1.608}, "electrons_moved_up_to_the_semiconductor_1e12_per_cm2": {"r²SCAN+rVV10": [-0.78]}, "gap_eV": {"r²SCAN+rVV10": 1.56, "rev-vdW-DF2": 1.127, "rev-vdW-DF2 with spin–orbit coupling": 1.05, "optB86b-vdW": 1.129, "HSE06": 2.046}, "valence_and_conduction_edges_against_the_vacuum_above_eV": {"r²SCAN+rVV10": [-6.734, -5.174], "rev-vdW-DF2": [-6.527, -5.4], "rev-vdW-DF2 with spin–orbit coupling": [-6.454, -5.404], "optB86b-vdW": [-6.488, -5.359], "HSE06": [-7.027, -4.981]}, "their_places": {"r²SCAN+rVV10": ["Γ, with 0% and 100% on the layers from the bottom", "M, with 18% and 82% on the layers from the bottom"], "rev-vdW-DF2 with spin–orbit coupling": ["Γ, with 0% and 100% on the layers from the bottom", "M, with 13% and 87% on the layers from the bottom"], "HSE06": ["Γ, with 0% and 100% on the layers from the bottom", "M, with 10% and 90% on the layers from the bottom"]}, "alignment": {"r²SCAN+rVV10": "straddling, with the valence edge on the semiconductor and the conduction edge on the semiconductor", "rev-vdW-DF2": "straddling, with the valence edge on the semiconductor and the conduction edge on the semiconductor", "rev-vdW-DF2 with spin–orbit coupling": "straddling, with the valence edge on the semiconductor and the conduction edge on the semiconductor", "optB86b-vdW": "straddling, with the valence edge on the semiconductor and the conduction edge on the semiconductor", "HSE06": "straddling, with the valence edge on the semiconductor and the conduction edge on the semiconductor"}, "semiconductor's_valence_and_conduction_edges_over_the_polar_layer's_eV": {"r²SCAN+rVV10": [0.454, -0.178], "rev-vdW-DF2": [null, -0.163], "rev-vdW-DF2 with spin–orbit coupling": [0.473, -0.166], "optB86b-vdW": [null, -0.192], "HSE06": [null, -0.147]}, "semiconductor's_edges_against_the_vacuum_below_the_polar_layer_eV": {"r²SCAN+rVV10": [-5.19, -3.63], "rev-vdW-DF2": [-5.15, -4.023], "rev-vdW-DF2 with spin–orbit coupling": [-5.077, -4.027], "optB86b-vdW": [-5.092, -3.964], "HSE06": [-5.419, -3.373]}}}, "changes_as_the_dipole_turns_towards_the_semiconductor": {"energy_meV_per_A2": {"r²SCAN+rVV10": 0.51, "rev-vdW-DF2": 0.69, "optB86b-vdW": 0.57, "HSE06-D3(BJ)": 0.67}, "methods_agree_on_the_lower_polarity": "yes", "potential's_step_V": {"r²SCAN+rVV10": 3.081, "rev-vdW-DF2": 2.745, "optB86b-vdW": 2.779, "HSE06-D3(BJ)": 3.238}, "mean_electrostatic_potential_at_the_semiconductor's_atoms_over_the_polar_layer's_V": {"r²SCAN+rVV10": 1.517, "rev-vdW-DF2": 1.338, "rev-vdW-DF2 with spin–orbit coupling": 1.337, "optB86b-vdW": 1.357, "HSE06": 1.604}, "semiconductor's_valence_edge_over_the_polar_layer's_eV": {"r²SCAN+rVV10": -1.509, "rev-vdW-DF2 with spin–orbit coupling": -1.337, "methods_agree_on_the_sign": "yes"}, "semiconductor's_conduction_edge_over_the_polar_layer's_eV": {"optB86b-vdW": -1.38, "HSE06": -1.653, "methods_agree_on_the_sign": "yes"}}, "r²SCAN+rVV10_structure_with_the_dipole_towards_the_semiconductor": {"cell_A": [[3.1411, -1.8135, 0.0], [3.1411, 1.8135, 0.0], [0.0, 0.0, 26.0]], "fractional_positions": {"S": "0.3333 0.3333 0.2736; 0.6667 0.6667 0.3757; 0.3333 0.3333 0.4994; 0.0000 0.0000 0.6177; 0.3333 0.3333 0.7283", "Ga": "0.0000 0.0000 0.3165; 0.6667 0.6667 0.4600", "Hf": "0.6667 0.6667 0.6730"}}, "run_times": ["r²SCAN+rVV10 relaxation in VASP, 7 runs (3 to 8 atoms): 53 to 1,056 s each on 8 vCPUs (AMD EPYC).", "rev-vdW-DF2 relaxation in VASP, 17 runs (3 to 8 atoms): 45 to 757 s each on 8 vCPUs (AMD EPYC, Intel Xeon).", "r²SCAN+rVV10 single point and bands in VASP, 2 runs (8 atoms): 249 to 268 s each on 16 vCPUs (AMD EPYC).", "r²SCAN+rVV10 single points in VASP (3 atoms): 177 s on 8 vCPUs (AMD EPYC).", "rev-vdW-DF2 single point and bands in VASP, 3 runs (8 atoms): 132 to 403 s each on 16 vCPUs (AMD EPYC, Intel Xeon).", "rev-vdW-DF2 single point and bands with spin–orbit coupling in VASP, 3 runs (8 atoms): 301 to 1,391 s each on 32 vCPUs (AMD EPYC, Intel Xeon).", "rev-vdW-DF2 single points in VASP (3 atoms): 131 s on 8 vCPUs (AMD EPYC).", "optB86b-vdW relaxation in VASP, 5 runs (3 to 8 atoms): 70 to 241 s each on 8 vCPUs (AMD EPYC, Intel Xeon).", "optB86b-vdW single point and bands in VASP, 3 runs (8 atoms): 156 to 168 s each on 16 vCPUs (AMD EPYC).", "optB86b-vdW single points in VASP (3 atoms): 80 s on 8 vCPUs (AMD EPYC).", "r²SCAN+rVV10 single points with spin in VASP, 2 runs (8 atoms): 656 to 690 s each on 8 vCPUs (AMD EPYC, Intel Xeon).", "r²SCAN+rVV10 single points of the layers, together and alone, in VASP, 2 runs (8 atoms): 305 to 488 s each on 8 vCPUs (AMD EPYC).", "HSE06-D3(BJ) single point in VASP, 2 runs (8 atoms): 875 to 1,236 s each on 32 vCPUs (AMD EPYC)."]}